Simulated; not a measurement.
{"formula": "V5S8", "space_group": "P-1", "property": "orbital make-up of the electronic states", "method": {"name": "r²SCAN, with Löwdin's projections of the states", "program": "our DFT code", "known_error": "In our tests on 61 crystals, our DFT code and VASP agreed within 0.05 eV on a centre and 1 point on a share nine times in ten, but another choice of orbitals often changes a share by 10 to 60% of itself, and typically moves a centre by 0.1 eV, or by 0.3 for an early metal's d and 0.7 for a metal's p."}, "notes": ["Our DFT code projects the states on free atoms' orbitals, made orthogonal by Löwdin's method, and our own script averages over energy, so counts and shares are approximate.", "A shell's centre is the mean energy of the middle 80% of its filled states, over all its element's atoms, and its marks are the means around their 10% and 90% points. Its count includes its share of the bonds, so a formally empty shell has one too.", "Energies are from the Fermi level, and states are counted down to −17 eV. A shell may have gaps between its marks, so its centre is a mean and needn't be a level. Weight in a distant band can pull a mark far out, and the centre too.", "Densities of states are of both spins, and are converged to about 5%, except beside narrow peaks and in dips. Those at the Fermi level are averaged over about 0.1 eV, so beside a steep edge they take in its tail.", "The rest of the states lies in shells that aren't named, such as most elements' outer s, or in no orbital, as between the atoms. Most metals' empty p shells aren't projected on, so their neighbours' counts and shares take in part of that weight.", "The remaining notes are on the crystal's structure and ground state.", "Without a U, r²SCAN can turn an insulating sulfide or selenide with moments into a metal, as r²SCAN did GaV₄S₈ in our tests, though most such metals had no gap in HSE06 either.", "r²SCAN can give a metal moments that are too large, or that the real one lacks, and can choose the wrong order.", "r²SCAN's large moments on V made several metals' volumes over 5% too large in our tests."], "values": {"filled_shells": {"V 3d": {"electrons_per_atom": 3.7, "centre_eV": -2.37, "lower_mark_eV": -6.2, "upper_mark_eV": -0.4}, "S 3p": {"electrons_per_atom": 4.6, "centre_eV": -3.61, "lower_mark_eV": -5.5, "upper_mark_eV": -1.6}}, "states_at_the_fermi_level_per_eV_per_atom": 0.28, "mean_states_per_eV_per_atom_in_ranges_from_the_fermi_level": {"−1.5 to 0 eV": 0.54, "−0.3 to 0 eV": 0.42, "0 to 0.3 eV": 0.27, "0 to 1.5 eV": 0.49}, "shares_at_the_fermi_level_percent": {"V 3d": 69, "S 3p": 28, "the rest": 3}, "states_at_the_fermi_level_per_eV_per_atom_of_its_element": {"V 3d": 0.51, "S 3p": 0.13}}, "structure": {"cell": {"a": 8.809, "b": 8.87, "c": 10.122, "alpha": 68.02, "beta": 67.74, "gamma": 82.59}, "sites": [["V", "1a", 0, 0, 0], ["V", "1c", 0, 0.5, 0], ["V", "1d", 0.5, 0, 0], ["V", "2i", -0.0156, 0.4867, 0.6972], ["V", "2i", 0.2421, 0.7427, 0.5019], ["V", "2i", 0.2566, 0.2385, 0.1546], ["V", "2i", 0.2592, 0.2487, 0.8406], ["V", "2i", 0.2676, 0.2341, 0.5021], ["V", "2i", 0.4987, 0.014, 0.3293], ["S", "2i", 0.0423, 0.2085, 0.082], ["S", "2i", 0.0522, 0.2064, 0.7513], ["S", "2i", 0.0524, 0.2217, 0.4067], ["S", "2i", 0.1953, 0.5271, 0.4321], ["S", "2i", 0.2134, 0.5362, 0.0777], ["S", "2i", 0.2081, 0.5386, 0.7514], ["S", "2i", 0.2923, 0.954, 0.5816], ["S", "2i", 0.2928, 0.9584, 0.9168], ["S", "2i", 0.291, 0.9557, 0.2506], ["S", "2i", 0.4544, 0.2889, 0.2507], ["S", "2i", 0.4631, 0.2835, 0.5878], ["S", "2i", 0.4627, 0.2876, 0.9202]], "relaxed_in": "r²SCAN", "starting_structure": "a guess, made by putting other elements into another crystal's structure, and relaxing or resizing it with learned potentials"}, "ground_state": {"method": "r²SCAN", "program": "our DFT code", "energy_above_hull_meV_per_atom": 26, "magnetic_order": "ferrimagnetic"}, "notes_on_the_results": {"notes": ["Within 1.5 eV of the Fermi level the density of states, per eV and atom and averaged over about 0.1 eV, is highest (0.92) at −0.50 eV. It stays above half of that from −0.97 to −0.18 eV. Within 1.5 eV of the Fermi level it is lowest (0.23) at −1.15 eV.", "The remaining notes are on the crystal's structure and ground state.", "The crystal lies 26 meV per atom above another structure of this formula, in space group C2/m."]}, "run_times": {"this_property": ["Our DFT code, r²SCAN single point with density of states (39 atoms, 100 k-points, 8×8×8 k-mesh for the density of states, spin-polarised): 14 min on 16 vCPUs (AMD EPYC)."]}}